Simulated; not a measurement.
{"formula": "Cs2TaSI5", "space_group": "I4mm", "property": "Bader charges", "method": {"name": "r²SCAN+rVV10, with Bader's analysis of the density", "program": "our DFT code", "known_error": "In our tests on over 100 crystals, our DFT code's and VASP's mean charges of an element differed by 0.01 e in the median, and by about 0.3 e at most, in perchlorates, where our DFT code's match a calculation with all the electrons."}, "notes": ["Sites are numbered by element in the order of the structure's list, and are given only where an element's atoms differ by 0.05 e or more.", "A Bader charge is not an oxidation state: in a salt it's usually smaller, and in an alloy it also counts how the atoms share the space.", "Our own script averages the atoms' charges, and gives any maximum of the density on a bond between two like atoms of a non-metal or metalloid to those atoms.", "The values leave out spin–orbit coupling.", "The remaining notes are on the crystal's structure and ground state.", "With spin–orbit coupling a gap in r²SCAN+rVV10 is usually too narrow, so it needn't be nearer the real one than the gap without."], "caution": "The crystal's structure or ground state is in some doubt; see the notes after the results.", "values": {"mean_charges_e": {"Cs": 0.84, "Ta": 1.97, "S": -0.81, "I": -0.57}, "charges_of_unlike_sites_e": {"I1": -0.67, "I2": -0.54}, "mean_basin_volumes_Å3": {"Cs": 38.9, "Ta": 14.0, "S": 37.2, "I": 46.8}}, "structure": {"cell": {"a": 7.964, "c": 11.463}, "sites": [["Cs", "4b", 0, 0.5, 0], ["Ta", "2a", 0, 0, 0.221], ["S", "2a", 0, 0, 0.0305], ["I", "2a", 0, 0, 0.4863], ["I", "8c", 0.2464, 0.2464, 0.2494]], "relaxed_in": "r²SCAN+rVV10", "starting_structure": "a guess, made by putting other elements into another crystal's structure, and relaxing or resizing it with learned potentials"}, "ground_state": {"method": "r²SCAN+rVV10", "program": "our DFT code", "energy_above_hull_meV_per_atom": 0, "magnetic_order": "none"}, "notes_on_the_results": {"notes": ["The remaining notes are on the crystal's structure and ground state.", "At its size, the gap in r²SCAN+rVV10 is typically 20 to 40% too narrow, by our tests, and can be under half the real one."]}, "run_times": {"this_property": ["Our DFT code, r²SCAN+rVV10 single point with Bader charges (9 atoms, 5×5×5 k-mesh): 19 s on 4 vCPUs (AMD EPYC)."]}}